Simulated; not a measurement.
{"reaction": "Rh(EtCp)(chd) + Br → Rh(cyclo[C(CH2CH2)CHCHCHCH])(chd) + HBr", "what": "Abstraction in the gas: Br takes H from C.", "abbreviations": {"EtCp": "ethylcyclopentadienyl, C7H9", "chd": "1,3-cyclohexadiene, C6H8"}, "about": "One reaction of two uncharged molecules in the gas. The first is a precursor for atomic layer or chemical vapour deposition, a fragment of one or the product of its earlier exchanges, and the other a co-reactant, etchant, by-product or radical that it may meet. Such reactions run where doses overlap, and are only analogues of those on a surface. The reaction was listed by rule, so the same pair may react faster in another way, and its molecules may never have been made. Each is taken as a monomer, though some, such as BH3 and many of Al's, dimerise. Formulas show which atoms are joined, and no multiple bonds.", "method": {"program": "PySCF 2.15.1, in Gaussian basis sets with density fitting. Elements beyond Kr have scalar-relativistic core potentials, and lighter ones no relativity.", "search": "The learned potential OrbMol-v2 searched each molecule's shapes, conformers and spins. It sought the path from random guesses with the bonds half made, and by drawing the free molecules together, and followed each saddle down on both sides. Isomers of one complex are taken to interconvert freely.", "structures": "The lowest few forms of each molecule and the lowest path's saddles were relaxed in ωB97X-D3(BJ), in def2-TZVP with def2-SVP on C and H. So were that path's intermediates, and the reactants' complex and the deepest one where the potential binds them by over 34 kJ/mol, in one whole spin. That functional also gave the harmonic vibrations (by finite differences), the dipoles, the Mayer bond orders and the Hirshfeld charges, whose free atoms are spherical, spin-restricted Hartree–Fock ones.", "energies": "Single points on those structures in def2-TZVPD, with no counterpoise correction. ωB97M-V is the main method, and each molecule has the spin that is lowest in it. Open shells are unrestricted, and so is a singlet saddle, pair's complex or molecule with a partly filled d shell, where ωB97X-D3(BJ) finds that lower. Those states were tested for stability only in that functional, from which the others start. The d⁰ molecules of Cr, Ru and Os were tested too, unless a doubt says otherwise, but are taken as open shells only where all four functionals prefer that by 8 kJ/mol or more, since exact exchange favours it. Other singlet molecules are restricted and untested. r²SCAN has no exact exchange, and usually puts barriers too low. Spin–orbit coupling is left out, but for the levels of free O, OH and halogen atoms, which are from separate first-order PBE0 runs in our DFT code.", "thermal_terms": "Ideal gases at 1 bar, of rigid rotors with unscaled harmonic vibrations, each in one conformer. The entropy of modes under about 100 cm⁻¹ is damped by Grimme's formula. All the methods share these terms.", "rates": "Transition-state theory from the free reactants over each saddle, with Eckart's tunnelling. That is in series with their meeting, as hard spheres 5 Å across, and with the products' parting, by detailed balance with such a meeting (or for a single product, with its falling apart at kT/h). They're forward rates, in the limit of high pressure, with any complex in a steady state. An error of 10 kJ/mol changes one eightfold at 300 °C. The shared entropies' error can be tenfold too, and isn't in the spread."}, "known_errors": ["Against measurements on small molecules, ωB97M-V missed three of our five marks. Its reaction enthalpies are off by 7 kJ/mol on average (8%) in 27 cases with no transition metal, which passed, and by 20 (24%) in 14 with one, which missed. Its 16 rates of abstraction are off threefold on average, which passed. Its 12 other rates are off twentyfold, and their changes between like cases by 106%, which missed. The worst are its only two of transition metals: Ti(NMe2)4 with NH3 is ten million times too slow, for no known reason, and Fe(CO)4 with H2, which changes spin, 20,000 times too fast. Its 20 activation energies are off by 7 kJ/mol (42%), which missed. In that order CCSD(T), which lacks that Ti case, is off by 6%, 16%, elevenfold, eightfold and 21%. Four more cases have no calculated rate. Nearly all the rates are of silanes and germanes, and none is of Mo, W, Ru, Rh or Ir, nor of an exchange between centres, a silylation, an addition to an oxo or a transfer of O.", "In 47 random cases with a rate, most of them small, a separate search from other random starts gave one over ten times higher in 1 (2%), by 300,000 times, and over ten times lower in 2.", "DFT refines only the potential's lowest saddle for a stage, unless that fails. "], "molecules": {"Rh(EtCp)(chd)": {"spin": "singlet", "reacting_bonds": ["C–H 1.10 Å, order 0.97"], "charges_e": ["Rh +0.33", "C -0.12"], "dipole_D": 0.2, "symmetry_number": 1}, "Br": {"spin": "doublet", "dipole_D": 0.0, "symmetry_number": 1}, "Rh(cyclo[C(CH2CH2)CHCHCHCH])(chd)": {"spin": "doublet", "charges_e": ["Rh +0.33"], "dipole_D": 0.27, "symmetry_number": 1}, "HBr": {"spin": "singlet", "reacting_bonds": ["Br–H 1.42 Å, order 0.99"], "charges_e": ["Br -0.10"], "dipole_D": 0.95, "symmetry_number": 1}}, "reaction_enthalpy_at_298_K_kJ_mol": {"ωB97M-V": 63.6, "PW6B95-D3(BJ)": 57.3, "PBE0-D3(BJ)": 49.8, "r²SCAN-D4": 34.9, "range": "28.7 kJ/mol, 56% of their mean size", "signs": "agree"}, "of_which_zero_point_kJ_mol": -23.7, "reaction_entropy_at_298_K_J_mol_K": 31.4, "ωB97M-V_reaction_free_energy_at_1_bar_kJ_mol": {"100 °C": 51.8, "200 °C": 48.2, "300 °C": 44.4, "400 °C": 40.5}, "paths": [{"whole_spin": "doublet", "tries": 76, "path": "The lowest found. A lower one may exist.", "stages": [{"no_barrier": "On the potential the free products can fall together into the reactants' complex with no barrier. ωB97X-D3(BJ) single points at 20 places on that approach, from +7 to -187 kJ/mol over those molecules in their lowest spins, show none over 4 kJ/mol, though one between two of them wouldn't show, and that functional and basis tend to bind more than ωB97M-V does."}], "lowest_complexes_found": [{"what": "the reactants' complex", "enthalpy_over_the_free_reactants_at_298_K_kJ_mol": {"signs": "agree"}, "entropy_at_298_K_J_mol_K": -122.4, "parting": ["C–H 1.10 Å, order 0.96"], "forming": ["Br–H 3.16 Å, order 0.00"], "other_bonds_between_the_two": ["Rh–Br 2.63 Å, order 0.66"], "charge_on_the_first_reactants_atoms_e": 0.37, "spin_on_them": 0.84}]}], "rates": {"no_saddle": "The methods enter only by the reaction's free energy, so their agreement says nothing of the rate's error.", "°C": [100, 200, 300, 400], "log10_rate_constant_cm3_per_molecule_and_s": {"ωB97M-V": [-16.8, -14.8, -13.5, -12.6], "PW6B95-D3(BJ)": [-15.9, -14.1, -12.9, -12.1], "PBE0-D3(BJ)": [-14.9, -13.3, -12.2, -11.5], "r²SCAN-D4": [-12.8, -11.6, -10.9, -10.4], "range": [4.0, 3.2, 2.6, 2.2]}, "ωB97M-V_log10_chance_per_collision": [-7.3, -5.3, -4.0, -3.1], "ωB97M-V_limited_at_300_°C_by": "the products' parting, so this is only a ceiling, and the need to line up can make the real rate far lower"}, "run_times": ["search over shapes, conformers and spins, with the learned potential OrbMol-v2, 2 runs (30 to 31 atoms): 220 to 333 s each on 16 vCPUs (AMD EPYC).", "ωB97X-D3(BJ) relaxations and vibrations, and single points in four functionals, in PySCF, 2 runs (30 to 31 atoms): 4,658 to 4,982 s each on 16 vCPUs (AMD EPYC).", "ωB97X-D3(BJ) relaxations and vibrations, and single points in four functionals, in PySCF, 2 runs (1 to 2 atoms): 7 to 10 s each on 4 vCPUs (AMD EPYC).", "search over shapes, conformers and spins, with the learned potential OrbMol-v2 (2 atoms): 14 s on 4 vCPUs (AMD EPYC).", "search for a reaction's path, with the learned potential OrbMol-v2 (32 atoms): 1,653 s on 16 vCPUs (AMD EPYC).", "ωB97X-D3(BJ) single points along a path, in PySCF (32 atoms): 3,869 s on 16 vCPUs (Intel Xeon).", "ωB97X-D3(BJ) relaxation of a complex, its vibrations, and single points in four functionals, in PySCF (32 atoms): 9,578 s on 16 vCPUs (AMD EPYC)."]}